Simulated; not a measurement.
{"formula": "Li5InO4", "space_group": "P2/m", "property": "effective masses", "method": {"name": "r²SCAN without spin–orbit coupling or phonons, as the bare bands' conductivity masses, averaged over each edge's carriers at 300 K", "program": "The DFT code and BoltzTraP2 26.3.1", "known_error": "In our tests against HSE06 with spin–orbit coupling, r²SCAN's mean masses were 8% off for the electrons of 12 semiconductors and 13% off for the holes of nine, which were mostly too light."}, "notes": ["A carrier's mass is the harmonic mean over directions.", "The distance to the next band is the least at one k-point, among the states within 0.1 eV of the edge.", "Coordinates of k are in the reciprocal axes of the conventional cell.", "The remaining notes are on the crystal's structure and ground state.", "The gap in r²SCAN is typically 20 to 30% too narrow, by our tests."], "values": {"electron_mass_mₑ": 0.54, "electron_masses_by_direction_mₑ": {"at 21° from [101]": 0.49, "along b": 0.52, "at 18° from [10−1]": 0.65}, "electron_density_of_states_mass_mₑ": 0.54, "effective_density_of_conduction_states_at_300_K_per_cm3": 9.9e+18, "conduction_bottom_at": "Γ", "distance_to_the_next_conduction_band_eV": 3.42, "hole_mass_mₑ": 2.1, "hole_masses_by_direction_mₑ": {"at 14° from [101]": 1.4, "at 12° from [10−1]": 2.4, "along b": 3.4}, "hole_density_of_states_mass_mₑ": 3.0, "effective_density_of_valence_states_at_300_K_per_cm3": 1.3e+20, "valence_top_at": "zone-boundary point k = (0, 0, 0.5)", "distance_to_the_next_valence_band_eV": 0.08}, "structure": {"cell": {"a": 5.213, "b": 3.231, "c": 5.413, "beta": 92.04}, "sites": [["Li", "1a", 0, 0, 0], ["Li", "2m", 0.3833, 0, 0.6803], ["Li", "2n", 0.3507, 0.5, 0.1493], ["In", "1f", 0, 0.5, 0.5], ["O", "2m", 0.2362, 0, 0.3316], ["O", "2n", 0.26, 0.5, 0.8165]], "relaxed_in": "r²SCAN", "starting_structure": "a guess, made by putting other elements into another crystal's structure, and relaxing or resizing it with learned potentials"}, "ground_state": {"method": "r²SCAN", "program": "dft", "energy_above_hull_meV_per_atom": 4, "magnetic_order": "none"}, "run_times": {"this_property": ["r²SCAN single point with band energies (10 atoms, 90 k-points, bands at 168 k-points): 13 s on 4 vCPUs (Intel Xeon).", "r²SCAN single point with band energies, 4 runs (10 atoms, 90 k-points): from 6 s (bands at 295 k-points) to 8 s (bands at 320 k-points) on 16 vCPUs (Intel Xeon), summing to 27 s.", "BoltzTraP2, band interpolation and Boltzmann transport (10 atoms, 6 bands, 684 irreducible k-points): 15 s on 4 vCPUs (AMD EPYC).", "Together these used 9.1 vCPU-minutes."]}}